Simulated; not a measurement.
{"material": "F-43m BeS(110) on Fd-3m MgAl₂O₄(110)", "family": "junctions of semiconductors and insulators", "design": {"substrate": "MgAl2O4", "film": "BeS", "fit": 1}, "method": "One abrupt interface between two stoichiometric slabs in vacuum, at 0 K, with the film strained to the substrate. Indices are on the axes of each space group's standard setting. Each crystal was relaxed beforehand in r²SCAN+rVV10 in VASP. The learned potential PET-MAD ranked its faces and endings, and with D3 chose the arrangement, and but for magnetic metals and some other magnets set the film's thinning and inner displacements and each slab's far face, which DFT holds as they are. r²SCAN+rVV10 in our DFT code (PAW, 480 eV, dipole correction) relaxed up to 6 Å on each side of the interface, and the same atoms of each slab alone, for up to three pairs of endings. The values are those of the pair with the highest work of separation less the cost of its two cuts, which is the potential's less what the bare slabs gain in DFT. Band edges are those of the unstrained bulk crystals in HSE06, plus any spin–orbit shift from r²SCAN in VASP, lined up by the atoms' potentials in each slab's middle, and followed to the interface along any field there.", "check_against_measurements": {"summary": "The valence offsets were compared with published measurements on 103 pairs, whatever face was measured, and the conduction offsets on 40, many of them derived from measured gaps. They were 0.91 and 0.93 eV off (root mean square). Half of the valence offsets were within 0.38 eV, but 19 missed by over 1 eV, and the worst by 3.9 eV. Sorted afterwards, those with a face that is said to be made neutral by a partly filled plane, or with a warning of a field, did no better than predicting no change, and those with a gap of over 6 eV were about 1.2 eV off. The work and the dipole are unchecked. About a fifth of the library was added after this comparison: most of its magnets, ordered alloys and semimetals, every crystal of over 24 atoms, and those with Pr, Nd or a noble gas.", "properties": {"valence offset": {"bar": "missed, with a mean error in a change of 0.92 eV, against a bar of 0.35 and 1.76 for predicting no change", "least_change_taken_as_resolved": "0.95 eV"}, "conduction offset": {"bar": "missed, with a mean error in a change of 0.70 eV, against a bar of 0.35 and 1.42 for predicting no change", "least_change_taken_as_resolved": "0.95 eV"}}}, "known_limit": "Our DFT code often warns that a k-mesh, which is shifted off Γ, lacks the crystal's symmetry. For 107 bulk crystals with that warning, the HSE06 gaps were within 0.1 eV of VASP's. Its effect on the slabs is untested.", "warnings": ["Nothing tests how far the two crystals would react in time, or whether this interface could be grown. Other faces, endings or oxygen contents can give very different values."], "caution": "Some of these results are doubtful; see the notes after them.", "substrate": {"formula": "MgAl2O4", "space_group": "Fd-3m", "lattice_lengths_A": [8.062, 8.062, 8.062], "face": "(110)", "cells_in_the_ending": 1, "outer_planes_before_relaxing": "AlO, O at 0.3 Å, Mg₂Al₂O₄ at 1.6 Å, Al₂O₂ at 2.9 Å (the cut goes through a plane of Al₂O₂, and leaves it partly filled, with AlO)", "on_the_relaxed_bare_face": "each element's outermost atom lies at a depth of 0.0 Å for O, 0.3 Å for Al and 1.2 Å for Mg", "hse06_gap_eV": 7.27, "r2scan_rvv10_gap_without_spin_orbit_coupling_eV": 6.22, "spin_orbit_coupling_included": false, "bare_ionisation_energy_eV": 8.0, "bare_electron_affinity_eV": 0.73}, "film": {"formula": "BeS", "space_group": "F-43m", "lattice_lengths_A": [4.865, 4.865, 4.865], "face": "(110)", "cells_in_the_ending": 1, "outer_planes_before_relaxing": "BeS, BeS at 1.7 Å", "on_the_relaxed_bare_face": "each element's outermost atom lies at a depth of 0.0 Å for S and 0.5 Å for Be", "note": "The lattice lengths are the unstrained crystal's, and the bare levels the strained film's.", "hse06_gap_eV": 4.08, "r2scan_rvv10_gap_without_spin_orbit_coupling_eV": 3.53, "spin_orbit_coupling_included": false, "bare_ionisation_energy_eV": 6.97, "bare_electron_affinity_eV": 2.9}, "fit": "3 cells of BeS(110) on 1 of MgAl₂O₄(110), with [1-1-2] along [1-10], in 46.0 Å² and 164 atoms; the film is strained by −4.3% and −4.3% in the plane and +2.6% along its normal", "values": {"valence_offset_eV": 2.05, "conduction_offset_eV": -1.14, "work_of_separation_J_per_m2": 1.37, "shortest_distance_across_A": 1.57, "interface_dipole_eV": 1.02, "alignment": "straddling (type I), with the lower conduction edge in BeS and the higher valence edge in BeS"}, "standard_errors": {}, "definitions": {"valence_offset_eV": "The film's valence edge less the substrate's.", "conduction_offset_eV": "The film's conduction edge less the substrate's.", "work_of_separation_J_per_m2": "The energy to part the interface into two relaxed slabs, with the film still strained.", "shortest_distance_across_A": "The shortest distance between an atom of the substrate and one of the film.", "interface_dipole_eV": "How far joining raises the film's levels against the substrate's, from where a common vacuum level puts them."}, "search": ["the learned potential PET-MAD, with D3's dispersion, relaxed 32 placings, and has a work of separation of 1.43 J/m² for this one", "MgAl₂O₄ ends, before relaxing and in one cell of its face, in AlO, O at 0.3 Å, Mg₂Al₂O₄ at 1.6 Å, Al₂O₂ at 2.9 Å (the cut goes through a plane of Al₂O₂, and leaves it partly filled, with AlO)", "BeS ends, before relaxing and in one cell of its face, in BeS, BeS at 1.7 Å"], "other_endings": [], "bonding": "shortest distance across 1.57 Å (Be–O, the film's atom first); contacts within 1.17 times their covalent radii and 0.7 Å of both atoms' shortest: Be–O 4.4 per nm² at 1.57–1.59 Å, S–Al 2.2 per nm² at 2.49 Å, S–Mg 2.2 per nm² at 2.68 Å", "structure": {"cell_A": [[5.7, 0.0, 0.0], [0.0, 8.062, 0.0], [0.0, 0.0, 53.76]], "symbols": "O Al O Mg Mg Al Al O O O O O O Al Al O O Mg Mg Al Al O O O O O O Al Al O O Mg Mg Al Al O O O O O O Al Al O O Mg Mg Al Al O O O O O O Al Al O O Mg Mg Al Al O O O O O O Al Al O O Mg Mg Al Al O O O O O O Al Al O O Mg Mg Al Al O O O O O Al O Be S Be S Be S Be S Be S Be S Be S Be S Be S Be S Be S Be S Be S Be S Be S Be S Be S Be S Be S Be S Be S Be S Be S Be S Be S Be S Be S Be S Be S Be S Be S Be S Be S", "substrate_atoms": 98, "positions_from_the_learned_potential_A": [[3.7, 4.55, 7.41], [3.01, 3.0, 7.74], [2.93, 1.2, 7.61], [2.95, 5.98, 8.6], [5.48, 4.13, 8.66], [1.57, 0.89, 8.89], [4.17, 0.88, 9.03], [4.21, 2.74, 9.07], [4.38, 7.2, 8.92], [1.48, 2.97, 8.67], [1.4, 7.17, 8.81], [2.78, 1.15, 10.23], [0.07, 0.91, 9.95], [0.06, 6.99, 10.1], [2.87, 3.04, 10.37], [2.86, 4.9, 10.35], [0.0, 5.12, 10.33], [0.01, 1.99, 11.61], [2.85, 7.97, 11.71], [4.29, 5.06, 11.65], [1.42, 5.05, 11.63], [1.26, 6.92, 11.64], [1.56, 3.14, 11.67], [4.46, 6.94, 11.66], [4.14, 3.13, 11.72], [5.7, 5.15, 12.92], [2.85, 4.93, 12.92], [2.85, 3.02, 13.07], [5.7, 7.05, 13.07], [0.0, 0.9, 13.23], [2.85, 1.12, 13.23], [2.85, 6.05, 14.5], [5.7, 4.03, 14.5], [1.43, 1.01, 14.5], [4.28, 1.01, 14.5], [4.12, 2.91, 14.5], [4.43, 7.16, 14.5], [1.58, 2.91, 14.5], [1.27, 7.16, 14.5], [2.85, 1.12, 15.77], [5.7, 0.9, 15.77], [0.0, 7.05, 15.92], [2.85, 3.02, 15.92], [2.85, 4.93, 16.08], [5.7, 5.15, 16.08], [5.7, 2.02, 17.35], [2.85, 0.0, 17.35], [4.28, 5.04, 17.35], [1.43, 5.04, 17.35], [1.27, 6.95, 17.35], [1.58, 3.13, 17.35], [4.43, 6.95, 17.35], [4.12, 3.13, 17.35], [0.0, 5.15, 18.62], [2.85, 4.93, 18.62], [2.85, 3.02, 18.77], [0.0, 7.05, 18.77], [5.7, 0.9, 18.93], [2.85, 1.12, 18.93], [2.85, 6.05, 20.2], [0.0, 4.03, 20.2], [1.43, 1.01, 20.2], [4.28, 1.01, 20.2], [4.12, 2.91, 20.2], [4.43, 7.16, 20.2], [1.58, 2.91, 20.2], [1.27, 7.16, 20.2], [2.85, 1.12, 21.47], [0.0, 0.9, 21.47], [0.0, 7.05, 21.63], [2.85, 3.02, 21.63], [2.85, 4.93, 21.78], [0.0, 5.15, 21.78], [0.0, 2.02, 23.05], [2.85, 7.97, 22.99], [4.28, 5.05, 23.06], [1.42, 5.06, 23.06], [1.24, 6.94, 23.04], [1.58, 3.14, 22.99], [4.44, 6.92, 23.06], [4.14, 3.15, 23.01], [5.7, 5.11, 24.37], [2.83, 4.92, 24.39], [2.87, 3.02, 24.34], [5.65, 6.99, 24.58], [5.65, 0.94, 24.69], [2.92, 1.11, 24.49], [2.74, 6.08, 26.12], [0.11, 3.99, 25.97], [1.51, 0.92, 25.65], [4.2, 0.92, 25.79], [4.13, 2.95, 25.81], [4.32, 7.19, 25.87], [1.57, 2.74, 25.63], [1.31, 7.25, 25.76], [2.95, 1.25, 27.15], [2.76, 3.08, 27.01], [1.52, 4.3, 27.44], [2.22, 0.7, 45.83], [0.49, 1.49, 46.35], [5.35, 0.91, 44.53], [3.41, 1.55, 44.44], [2.49, 0.9, 42.68], [0.55, 1.54, 42.72], [5.34, 0.9, 40.95], [3.41, 1.55, 40.95], [2.49, 0.9, 39.18], [0.56, 1.55, 39.18], [5.34, 0.9, 37.41], [3.41, 1.55, 37.41], [2.49, 0.9, 35.65], [0.56, 1.55, 35.65], [5.34, 0.9, 33.88], [3.41, 1.55, 33.88], [2.48, 0.91, 32.11], [0.53, 1.53, 32.09], [5.32, 0.95, 30.27], [3.36, 1.53, 30.32], [2.38, 0.79, 28.56], [0.43, 1.54, 28.43], [4.12, 6.08, 45.83], [2.39, 6.87, 46.35], [1.55, 6.28, 44.53], [5.31, 6.92, 44.44], [4.39, 6.27, 42.68], [2.45, 6.92, 42.72], [1.54, 6.28, 40.95], [5.31, 6.92, 40.95], [4.39, 6.28, 39.18], [2.46, 6.92, 39.18], [1.54, 6.28, 37.41], [5.31, 6.92, 37.41], [4.39, 6.28, 35.65], [2.46, 6.92, 35.65], [1.54, 6.28, 33.88], [5.31, 6.92, 33.88], [4.39, 6.28, 32.15], [2.46, 6.93, 32.14], [1.56, 6.24, 30.4], [5.34, 6.94, 30.41], [4.14, 6.14, 29.05], [2.39, 6.85, 28.63], [0.32, 3.39, 45.83], [4.29, 4.18, 46.35], [3.45, 3.59, 44.53], [1.51, 4.24, 44.44], [0.59, 3.59, 42.68], [4.35, 4.23, 42.72], [3.44, 3.59, 40.95], [1.51, 4.23, 40.95], [0.59, 3.59, 39.18], [4.36, 4.23, 39.18], [3.44, 3.59, 37.41], [1.51, 4.23, 37.41], [0.59, 3.59, 35.65], [4.36, 4.23, 35.65], [3.44, 3.59, 33.88], [1.51, 4.23, 33.88], [0.59, 3.56, 32.16], [4.36, 4.24, 32.13], [3.44, 3.55, 30.4], [1.51, 4.21, 30.45], [0.7, 3.66, 28.63], [4.35, 4.21, 28.55]], "relaxed_positions_A": [[3.7, 4.55, 7.41], [3.01, 3.0, 7.74], [2.93, 1.2, 7.61], [2.95, 5.98, 8.6], [5.48, 4.13, 8.66], [1.57, 0.89, 8.89], [4.17, 0.88, 9.03], [4.21, 2.74, 9.07], [4.38, 7.2, 8.92], [1.48, 2.97, 8.67], [1.4, 7.17, 8.81], [2.78, 1.15, 10.23], [0.07, 0.91, 9.95], [0.06, 6.99, 10.1], [2.87, 3.04, 10.37], [2.86, 4.9, 10.35], [0.0, 5.12, 10.33], [0.01, 1.99, 11.61], [2.85, 7.97, 11.71], [4.29, 5.06, 11.65], [1.42, 5.05, 11.63], [1.26, 6.92, 11.64], [1.56, 3.14, 11.67], [4.46, 6.94, 11.66], [4.14, 3.13, 11.72], [5.7, 5.15, 12.92], [2.85, 4.93, 12.92], [2.85, 3.02, 13.07], [5.7, 7.05, 13.07], [0.0, 0.9, 13.23], [2.85, 1.12, 13.23], [2.85, 6.05, 14.5], [5.7, 4.03, 14.5], [1.43, 1.01, 14.5], [4.28, 1.01, 14.5], [4.12, 2.91, 14.5], [4.43, 7.16, 14.5], [1.58, 2.91, 14.5], [1.27, 7.16, 14.5], [2.85, 1.12, 15.77], [5.7, 0.9, 15.77], [0.0, 7.05, 15.92], [2.85, 3.02, 15.92], [2.85, 4.93, 16.08], [5.7, 5.15, 16.08], [5.7, 2.02, 17.35], [2.85, 0.0, 17.35], [4.28, 5.04, 17.35], [1.43, 5.04, 17.35], [1.27, 6.95, 17.35], [1.58, 3.13, 17.35], [4.43, 6.95, 17.35], [4.12, 3.13, 17.35], [0.0, 5.15, 18.62], [2.85, 4.93, 18.62], [2.85, 3.02, 18.77], [0.0, 7.05, 18.77], [5.7, 0.9, 18.93], [2.85, 1.12, 18.93], [2.85, 6.05, 20.2], [0.0, 4.03, 20.2], [1.43, 1.01, 20.2], [4.28, 1.01, 20.2], [4.12, 2.91, 20.2], [4.43, 7.16, 20.2], [1.58, 2.91, 20.2], [1.27, 7.16, 20.2], [2.85, 1.12, 21.47], [0.0, 0.9, 21.47], [0.0, 7.05, 21.63], [2.85, 3.02, 21.63], [2.85, 4.93, 21.78], [0.0, 5.15, 21.78], [0.0, 2.01, 23.05], [2.85, 7.97, 22.99], [4.28, 5.05, 23.07], [1.42, 5.06, 23.06], [1.24, 6.94, 23.04], [1.58, 3.13, 23.0], [4.44, 6.92, 23.06], [4.14, 3.15, 23.01], [5.7, 5.11, 24.37], [2.83, 4.92, 24.38], [2.88, 3.02, 24.35], [5.65, 6.99, 24.59], [5.65, 0.93, 24.7], [2.93, 1.11, 24.5], [2.75, 6.07, 26.11], [0.12, 4.0, 25.97], [1.51, 0.92, 25.66], [4.2, 0.91, 25.8], [4.13, 2.96, 25.82], [4.33, 7.19, 25.88], [1.56, 2.73, 25.64], [1.32, 7.25, 25.76], [2.95, 1.25, 27.16], [2.77, 3.08, 27.02], [1.53, 4.29, 27.46], [2.21, 0.7, 45.87], [0.48, 1.49, 46.4], [5.34, 0.9, 44.57], [3.4, 1.54, 44.48], [2.48, 0.89, 42.72], [0.54, 1.54, 42.76], [5.33, 0.9, 40.99], [3.4, 1.54, 40.99], [2.48, 0.9, 39.22], [0.55, 1.54, 39.22], [5.33, 0.9, 37.46], [3.4, 1.54, 37.46], [2.48, 0.9, 35.69], [0.55, 1.54, 35.69], [5.33, 0.9, 33.93], [3.4, 1.54, 33.93], [2.48, 0.91, 32.14], [0.53, 1.53, 32.13], [5.31, 0.94, 30.3], [3.36, 1.53, 30.35], [2.38, 0.79, 28.57], [0.43, 1.54, 28.47], [4.11, 6.07, 45.87], [2.38, 6.86, 46.4], [1.54, 6.28, 44.57], [5.3, 6.92, 44.48], [4.38, 6.27, 42.72], [2.44, 6.91, 42.76], [1.53, 6.27, 40.99], [5.3, 6.92, 40.99], [4.38, 6.27, 39.22], [2.45, 6.92, 39.22], [1.53, 6.27, 37.46], [5.3, 6.92, 37.46], [4.38, 6.27, 35.69], [2.45, 6.92, 35.69], [1.53, 6.27, 33.93], [5.3, 6.92, 33.93], [4.38, 6.28, 32.19], [2.45, 6.92, 32.18], [1.54, 6.24, 30.43], [5.32, 6.94, 30.44], [4.14, 6.15, 29.04], [2.38, 6.85, 28.65], [0.31, 3.39, 45.87], [4.28, 4.18, 46.4], [3.44, 3.59, 44.57], [1.5, 4.23, 44.48], [0.58, 3.58, 42.72], [4.34, 4.22, 42.76], [3.43, 3.58, 40.99], [1.5, 4.23, 40.99], [0.58, 3.58, 39.22], [4.35, 4.23, 39.22], [3.43, 3.58, 37.46], [1.5, 4.23, 37.46], [0.58, 3.58, 35.69], [4.35, 4.23, 35.69], [3.43, 3.58, 33.93], [1.5, 4.23, 33.93], [0.58, 3.56, 32.19], [4.35, 4.23, 32.17], [3.43, 3.55, 30.44], [1.5, 4.21, 30.47], [0.7, 3.67, 28.64], [4.35, 4.21, 28.58]], "largest_force_eV_per_A": 0.039}, "notes_on_the_results": {"warnings": ["MgAl₂O₄'s bare levels, and so the dipole, are those of its partly filled plane, and may be far from a real surface's. So may the line-up, where the crystals hardly bond.", "The joined cell has rearranged, moving an atom of O in MgAl₂O₄ by 1.5 Å, and another search could end elsewhere."]}, "run_times": ["structure search with the learned potential PET-MAD and D3 (164 atoms): 434 s on 16 vCPUs (AMD EPYC).", "r²SCAN+rVV10 potentials and edges of a bulk crystal in our DFT code, 2 runs (2 to 14 atoms): 4 s each on 16 vCPUs (AMD EPYC).", "HSE06 band edges of a bulk crystal in our DFT code, 2 runs (2 to 14 atoms): 6 to 11 s each on 16 vCPUs (AMD EPYC, Intel Xeon).", "r²SCAN+rVV10 relaxation of a slab in our DFT code, 3 runs (66 to 164 atoms): 35 to 198 s each on 16 vCPUs (AMD EPYC).", "r²SCAN+rVV10 single point of a slab in our DFT code, 3 runs (66 to 164 atoms): 25 to 182 s each on 16 vCPUs (AMD EPYC)."]}